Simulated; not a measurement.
{"reaction": "In(CH3)3 + HCOOH → In(HCOO)(CH3)2 + CH4", "what": "Protolysis in the gas: the HCOO of HCOOH takes the place of CH3 on In, and that leaves with its H.", "abbreviations": {"HCOO": "formate"}, "about": "One reaction of two uncharged molecules in the gas. The first is a precursor for atomic layer or chemical vapour deposition, a fragment of one or the product of its earlier exchanges, and the other a co-reactant, etchant, by-product or radical that it may meet. Such reactions run where doses overlap, and are only analogues of those on a surface. The reaction was listed by rule, so the same pair may react faster in another way, and its molecules may never have been made. Each is taken as a monomer, though some, such as BH3 and many of Al's, dimerise. Formulas show which atoms are joined, and no multiple bonds.", "method": {"program": "PySCF 2.15.1, in Gaussian basis sets with density fitting. Elements beyond Kr have scalar-relativistic core potentials, and lighter ones no relativity.", "search": "The learned potential OrbMol-v2 searched each molecule's shapes, conformers and spins. It sought the path from random guesses with the bonds half made, and by drawing the free molecules together, and followed each saddle down on both sides. Isomers of one complex are taken to interconvert freely.", "structures": "The lowest few forms of each molecule and the lowest path's saddles were relaxed in ωB97X-D3(BJ), in def2-TZVP with def2-SVP on C and H. So were that path's intermediates, and the reactants' complex and the deepest one where the potential binds them by over 34 kJ/mol, in one whole spin. That functional also gave the harmonic vibrations (by finite differences), the dipoles, the Mayer bond orders and the Hirshfeld charges, whose free atoms are spherical, spin-restricted Hartree–Fock ones.", "energies": "Single points on those structures in def2-TZVPD, with no counterpoise correction. ωB97M-V is the main method, and each molecule has the spin that is lowest in it. Open shells are unrestricted, and so is a singlet saddle, pair's complex or molecule with a partly filled d shell, where ωB97X-D3(BJ) finds that lower. Those states were tested for stability only in that functional, from which the others start. The d⁰ molecules of Cr, Ru and Os were tested too, unless a doubt says otherwise, but are taken as open shells only where all four functionals prefer that by 8 kJ/mol or more, since exact exchange favours it. Other singlet molecules are restricted and untested. r²SCAN has no exact exchange, and usually puts barriers too low. Spin–orbit coupling is left out, but for the levels of free O, OH and halogen atoms, which are from separate first-order PBE0 runs in our DFT code.", "CCSD(T)": "On restricted Hartree–Fock orbitals with a frozen core, in def2-TZVPP, plus MP2's change on going to def2-QZVPP. It isn't extrapolated to a complete basis. Transition metals' outer s and p shells, and the d shells of Ga to Br and In to I, are correlated in these valence bases with no counterpoise correction, which overbinds their saddles and complexes (by up to 26 kJ/mol, or 39%, in a few tests in MP2).", "thermal_terms": "Ideal gases at 1 bar, of rigid rotors with unscaled harmonic vibrations, each in one conformer. The entropy of modes under about 100 cm⁻¹ is damped by Grimme's formula. All the methods share these terms.", "rates": "Transition-state theory from the free reactants over each saddle, with Eckart's tunnelling. That is in series with their meeting, as hard spheres 5 Å across, and with the products' parting, by detailed balance with such a meeting (or for a single product, with its falling apart at kT/h). They're forward rates, in the limit of high pressure, with any complex in a steady state. An error of 10 kJ/mol changes one eightfold at 300 °C. The shared entropies' error can be tenfold too, and isn't in the spread."}, "known_errors": ["Against measurements on small molecules, ωB97M-V missed three of our five marks. Its reaction enthalpies are off by 7 kJ/mol on average (8%) in 27 cases with no transition metal, which passed, and by 20 (24%) in 14 with one, which missed. Its 16 rates of abstraction are off threefold on average, which passed. Its 12 other rates are off twentyfold, and their changes between like cases by 106%, which missed. The worst are its only two of transition metals: Ti(NMe2)4 with NH3 is ten million times too slow, for no known reason, and Fe(CO)4 with H2, which changes spin, 20,000 times too fast. Its 20 activation energies are off by 7 kJ/mol (42%), which missed. In that order CCSD(T), which lacks that Ti case, is off by 6%, 16%, elevenfold, eightfold and 21%. Four more cases have no calculated rate. Nearly all the rates are of silanes and germanes, and none is of Mo, W, Ru, Rh or Ir, nor of an exchange between centres, a silylation, an addition to an oxo or a transfer of O.", "In 47 random cases with a rate, most of them small, a separate search from other random starts gave one over ten times higher in 1 (2%), by 300,000 times, and over ten times lower in 2.", "DFT refines only the potential's lowest saddle for a stage, unless that fails. "], "molecules": {"In(CH3)3": {"spin": "singlet", "reacting_bonds": ["In–C 2.15 Å, order 1.03"], "charges_e": ["In +0.60"], "dipole_D": 0.01, "symmetry_number": 6}, "HCOOH": {"spin": "singlet", "reacting_bonds": ["H–O 0.97 Å, order 0.95"], "dipole_D": 1.52, "symmetry_number": 1}, "In(HCOO)(CH3)2": {"spin": "singlet", "reacting_bonds": ["In–O 2.26 Å, order 0.41; summed over that group's 2 donor atoms, 0.81"], "charges_e": ["In +0.65"], "dipole_D": 1.46, "symmetry_number": 2}, "CH4": {"spin": "singlet", "reacting_bonds": ["H–C 1.10 Å, order 1.00"], "dipole_D": 0.0, "symmetry_number": 12}}, "reaction_enthalpy_at_298_K_kJ_mol": {"ωB97M-V": -161.7, "PW6B95-D3(BJ)": -165.3, "PBE0-D3(BJ)": -156.6, "r²SCAN-D4": -172.2, "CCSD(T)": -166.9, "range": "15.6 kJ/mol, 9% of their mean size", "signs": "agree"}, "of_which_zero_point_kJ_mol": 1.0, "reaction_entropy_at_298_K_J_mol_K": -40.8, "ωB97M-V_reaction_free_energy_at_1_bar_kJ_mol": {"100 °C": -146.6, "200 °C": -142.7, "300 °C": -138.7, "400 °C": -134.7}, "paths": [{"whole_spin": "singlet", "tries": 128, "path": "The lowest found. A lower one may exist.", "stages": [{"saddle_between": "the reactants' complex and the products' complex, by descents on the potential, whose saddle is like this one", "imaginary_mode_cm-1": "1105i", "enthalpy_over_the_free_reactants_at_298_K_kJ_mol": {"ωB97M-V": -28.0, "PW6B95-D3(BJ)": -23.4, "PBE0-D3(BJ)": -34.8, "r²SCAN-D4": -48.6, "CCSD(T)": -31.6, "range": "25.2 kJ/mol, 76% of their mean size", "signs": "agree"}, "of_which_zero_point_kJ_mol": -4.0, "entropy_at_298_K_J_mol_K": -177.6, "parting": ["In–C 2.34 Å, order 0.57", "H–O 1.19 Å, order 0.51"], "forming": ["In–O 2.25 Å, order 0.36; summed over that group's 2 donor atoms, 0.39", "H–C 1.47 Å, order 0.42"], "charge_on_the_first_reactants_atoms_e": 0.08, "structure_Å": "In 0.00 0.00 0.00; C -1.73 0.97 -0.77; H -2.04 0.54 -1.73; H -1.51 2.04 -0.93; H -2.57 0.89 -0.07; C 0.43 1.16 1.99; H 1.19 1.17 2.78; H -0.03 2.16 1.94; H -0.34 0.47 2.40; C 0.73 -1.99 0.22; H 0.16 -2.54 0.98; H 1.79 -1.96 0.53; H 0.67 -2.55 -0.73; O 1.65 0.88 -1.25; C 2.61 1.35 -0.62; H 3.50 1.70 -1.19; O 2.68 1.47 0.65; H 1.63 1.20 1.14"}], "lowest_complexes_found": [{"what": "the reactants' complex", "enthalpy_over_the_free_reactants_at_298_K_kJ_mol": {"ωB97M-V": -49.2, "PW6B95-D3(BJ)": -42.4, "PBE0-D3(BJ)": -46.8, "r²SCAN-D4": -52.2, "range": "9.8 kJ/mol, 21% of their mean size", "signs": "agree"}, "entropy_at_298_K_J_mol_K": -159.9, "parting": ["In–C 2.20 Å, order 0.91", "H–O 0.99 Å, order 0.90"], "forming": ["In–O 2.43 Å, order 0.19", "H–C 2.04 Å, order 0.10"], "charge_on_the_first_reactants_atoms_e": -0.12}]}], "rates": {"°C": [100, 200, 300, 400], "log10_rate_constant_cm3_per_molecule_and_s": {"ωB97M-V": [-11.8, -12.4, -12.8, -13.0], "PW6B95-D3(BJ)": [-12.4, -12.9, -13.2, -13.4], "PBE0-D3(BJ)": [-10.8, -11.7, -12.2, -12.5], "r²SCAN-D4": [-9.5, -10.2, -10.9, -11.4], "CCSD(T)": [-11.3, -12.0, -12.5, -12.7], "range": [2.9, 2.7, 2.3, 2.0]}, "ωB97M-V_log10_chance_per_collision": [-2.3, -3.0, -3.4, -3.7], "ωB97M-V_limited_at_300_°C_by": "a saddle", "ωB97M-V_tunnelling_factor_at_the_highest_saddle": [1.0, 1.0, 1.0, 1.0]}, "doubts": ["Some of these results are doubtful; see the notes after them."], "notes_on_the_results": {"doubts": ["Its highest saddle lies below the free reactants in electronic energy, where transition-state theory overstates the rate. No barrier was sought on the way into the complex before it."]}, "run_times": ["search over shapes, conformers and spins, with the learned potential OrbMol-v2, 4 runs (5 to 13 atoms): 9 to 43 s each on 4 vCPUs (AMD EPYC, Intel Xeon).", "ωB97X-D3(BJ) relaxations and vibrations, and single points in four functionals, in PySCF, 3 runs (5 to 13 atoms): 15 to 356 s each on 4 vCPUs (AMD EPYC).", "ωB97X-D3(BJ) relaxations and vibrations, and single points in four functionals, in PySCF (13 atoms): 416 s on 8 vCPUs (AMD EPYC).", "search for a reaction's path, with the learned potential OrbMol-v2, 2 runs (18 atoms): 465 to 633 s each on 16 vCPUs (AMD EPYC).", "ωB97X-D3(BJ) saddle search and vibrations, and single points in four functionals, in PySCF (18 atoms): 654 s on 8 vCPUs (AMD EPYC).", "ωB97X-D3(BJ) relaxation of a complex, its vibrations, and single points in four functionals, in PySCF (18 atoms): 808 s on 8 vCPUs (AMD EPYC).", "CCSD(T) in a triple-zeta basis, and MP2 in that and a quadruple-zeta one, in PySCF (18 atoms): 2,567 s on 32 vCPUs (AMD EPYC).", "CCSD(T) in a triple-zeta basis, and MP2 in that and a quadruple-zeta one, in PySCF (13 atoms): 517 s on 8 vCPUs (AMD EPYC).", "CCSD(T) in a triple-zeta basis, and MP2 in that and a quadruple-zeta one, in PySCF, 2 runs (5 atoms): 7 to 26 s each on 4 vCPUs (AMD EPYC).", "CCSD(T) in a triple-zeta basis, and MP2 in that and a quadruple-zeta one, in PySCF (13 atoms): 1,089 s on 16 vCPUs (AMD EPYC)."]}